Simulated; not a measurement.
{"formula": "Y2Ti2O7", "space_group": "P2_1", "property": "Bader charges", "method": {"name": "r²SCAN, with Bader's analysis of the density", "program": "our DFT code", "known_error": "In our tests on over 100 crystals, our DFT code's and VASP's mean charges of an element differed by 0.01 e in the median, and by about 0.3 e at most, in perchlorates, where our DFT code's match a calculation with all the electrons."}, "notes": ["Sites are numbered by element in the order of the structure's list, and are given only where an element's atoms differ by 0.05 e or more.", "A Bader charge is not an oxidation state: in a salt it's usually smaller, and in an alloy it also counts how the atoms share the space.", "Our own script averages the atoms' charges, and gives any maximum of the density on a bond between two like atoms of a non-metal or metalloid to those atoms.", "The remaining notes are on the crystal's structure and ground state.", "In a wide-gap oxide of Ti, V, Nb, Ta, Mo or W, the gap in r²SCAN is typically 0 to 15% below the measured edge of absorption, by our tests."], "values": {"mean_charges_e": {"Y": 2.27, "Ti": 2.31, "O": -1.31}, "charges_of_unlike_sites_e": {"Y1": 2.27, "Y2": 2.25, "Y3": 2.23, "Y4": 2.31, "O1": -1.33, "O2": -1.36, "O3": -1.32, "O4": -1.25, "O5": -1.31, "O6": -1.27, "O7": -1.29, "O8": -1.34, "O9": -1.34, "O10": -1.23, "O11": -1.34, "O12": -1.32, "O13": -1.36, "O14": -1.25}, "mean_basin_volumes_Å3": {"Y": 12.1, "Ti": 6.9, "O": 12.9}}, "structure": {"cell": {"a": 7.47, "b": 5.316, "c": 13.088, "beta": 98.33}, "sites": [["Y", "2a", 0.1422, 0, 0.0639], ["Y", "2a", 0.234, 0.4111, 0.4242], ["Y", "2a", 0.2849, 0.8878, 0.6322], ["Y", "2a", 0.3542, 0.4229, 0.8859], ["Ti", "2a", 0.0305, 0.4087, 0.6228], ["Ti", "2a", 0.0709, 0.9265, 0.8209], ["Ti", "2a", 0.4102, 0.4366, 0.1727], ["Ti", "2a", 0.4693, 0.9081, 0.3733], ["O", "2a", 0.0095, 0.075, 0.6793], ["O", "2a", 0.0579, 0.6796, 0.5252], ["O", "2a", 0.0737, 0.2043, 0.9072], ["O", "2a", 0.1276, 0.5949, 0.7327], ["O", "2a", 0.139, 0.7096, 0.931], ["O", "2a", 0.1722, 0.3157, 0.1852], ["O", "2a", 0.2214, 0.9871, 0.3841], ["O", "2a", 0.2727, 0.2949, 0.5914], ["O", "2a", 0.3265, 0.0185, 0.8047], ["O", "2a", 0.366, 0.737, 0.1171], ["O", "2a", 0.4129, 0.2314, 0.0537], ["O", "2a", 0.4224, 0.5728, 0.3222], ["O", "2a", 0.4557, 0.6767, 0.5271], ["O", "2a", 0.487, 0.5959, 0.7357]], "relaxed_in": "r²SCAN", "starting_structure": "a guess, made by putting other elements into another crystal's structure, and relaxing or resizing it with learned potentials"}, "ground_state": {"method": "r²SCAN", "program": "our DFT code", "energy_above_hull_meV_per_atom": 0, "magnetic_order": "none"}, "run_times": {"this_property": ["Our DFT code, r²SCAN single point with Bader charges (44 atoms, 80 k-points): 41 s on 16 vCPUs (AMD EPYC)."]}}